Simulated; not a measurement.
{"series": "Wet etching by H₃O⁺ (hydrolysis), with no further water molecules: Si(OH)₃ bound to another Si through O", "what_changes": "the group that leaves", "about": "These values are gathered from the members' own records, and the series may have further members that aren't given here. A pair of members is compared in the methods that have both. The methods disagree on it if two put it in opposite orders, each by more than any stated margin, and it's otherwise too close to tell if one is within that margin. Signs are counted likewise. A percentage is null where the mean size is within the margin. Agreement between methods doesn't show that they're right.", "quantities": [{"quantity": "the free-energy barrier at 25 °C, in kJ/mol, as the largest rise from the separate reactants, their complex or an intermediate", "methods_and_checks": ["Each cluster is a free molecule, whose name gives the bond that breaks after a dash, or as atoms 1 and 2 of its SMILES, and one step's rate isn't a film's etch rate. The functionals' values are def2-TZVPD single points by PySCF 2.15.1, in SMD water unless another continuum is named, on B3LYP-D4's structures, which a learned potential proposed, and with B3LYP-D4's vibrations. Any CCSD(T) is Psi4 1.11's DLPNO, with MP2's correction to the basis limit and ωB97M-V's solvation. The separate reactants are the cluster alone, and the etchant with its waters, each at 1 mol/L but for water, which is pure. Every method's barrier is along the path whose top is the lowest found by ωB97M-V, though it may start from a minimum beside that path, and every method's highest free energy is on that same path, which needn't be the lowest by the other methods. These calculations missed their check against measurements. ωB97M-V's barriers are 13 kJ/mol (17%) off on average for molecules in water, and order 49 of 53 clearly different pairs rightly, but its differences are about as far off as the measured ones are large. Against films' etch rates it's 27 kJ/mol (30%) off for Si, Ge and their compounds, and 44 (54%) too low for metals' oxides. It orders only 24 of 35 clear pairs of films rightly, and wrongly makes nitride faster than silica in dilute HF, and Ge slower than Si in H₂O₂.", "The continuum alone hydrates a small ion too weakly, so with few waters the separate reactants lie too high, by tens of kJ/mol where there are none, and the levels above them are too low. The barrier can still be much higher, with so little water to carry a proton or hydrate the group that leaves.", "Water's own path also runs in such a bath, so a barrier above water's doesn't mean that this etchant slows the step."], "members": [{"member": "Si(OH)₃–OSiH₃", "note": "Associative.", "ωB97M-V": 76.2, "PBE0-D3(BJ)": 81.4, "r²SCAN-D4": 81.7, "LC-ωPBE-D3(BJ)": 78.4, "CCSD(T)": 79.7, "ωB97M-V in C-PCM": 56.5}, {"member": "Si(OH)₃–OSi(OH)₃", "note": "Associative.", "ωB97M-V": 87.8, "PBE0-D3(BJ)": 98.1, "r²SCAN-D4": 95.9, "LC-ωPBE-D3(BJ)": 93.1, "CCSD(T)": 91.8, "ωB97M-V in C-PCM": 78.4}], "agreement": {"margin": 4.0, "all methods": {"on_each_member's_sign": {"agree": 2, "disagree": 0}, "on_each_pair's_order": {"agree": 1, "disagree": 0}}, "PBE0-D3(BJ) against ωB97M-V": {"on_each_member's_sign": {"agree": 2, "disagree": 0}, "on_each_pair's_order": {"agree": 1, "disagree": 0}, "mean_difference": 7.75, "mean_absolute_difference_as_percent_of_the_mean_size": 9.5, "mean_absolute_difference_in_changes_between_members_as_percent_of_their_mean_size": 44.0}, "r²SCAN-D4 against ωB97M-V": {"on_each_member's_sign": {"agree": 2, "disagree": 0}, "on_each_pair's_order": {"agree": 1, "disagree": 0}, "mean_difference": 6.8, "mean_absolute_difference_as_percent_of_the_mean_size": 8.3, "mean_absolute_difference_in_changes_between_members_as_percent_of_their_mean_size": 22.4}, "LC-ωPBE-D3(BJ) against ωB97M-V": {"on_each_member's_sign": {"agree": 2, "disagree": 0}, "on_each_pair's_order": {"agree": 1, "disagree": 0}, "mean_difference": 3.75, "mean_absolute_difference_as_percent_of_the_mean_size": 4.6, "mean_absolute_difference_in_changes_between_members_as_percent_of_their_mean_size": 26.7}, "CCSD(T) against ωB97M-V": {"on_each_member's_sign": {"agree": 2, "disagree": 0}, "on_each_pair's_order": {"agree": 1, "disagree": 0}, "mean_difference": 3.75, "mean_absolute_difference_as_percent_of_the_mean_size": 4.6, "mean_absolute_difference_in_changes_between_members_as_percent_of_their_mean_size": 4.3}, "ωB97M-V in C-PCM against ωB97M-V": {"on_each_member's_sign": {"agree": 2, "disagree": 0}, "on_each_pair's_order": {"agree": 1, "disagree": 0}, "mean_difference": -14.5, "mean_absolute_difference_as_percent_of_the_mean_size": 17.7, "mean_absolute_difference_in_changes_between_members_as_percent_of_their_mean_size": 88.8}}}, {"quantity": "the path's highest free energy above the separate reactants at 25 °C, in kJ/mol", "methods_and_checks": ["Each cluster is a free molecule, whose name gives the bond that breaks after a dash, or as atoms 1 and 2 of its SMILES, and one step's rate isn't a film's etch rate. The functionals' values are def2-TZVPD single points by PySCF 2.15.1, in SMD water unless another continuum is named, on B3LYP-D4's structures, which a learned potential proposed, and with B3LYP-D4's vibrations. Any CCSD(T) is Psi4 1.11's DLPNO, with MP2's correction to the basis limit and ωB97M-V's solvation. The separate reactants are the cluster alone, and the etchant with its waters, each at 1 mol/L but for water, which is pure. Every method's barrier is along the path whose top is the lowest found by ωB97M-V, though it may start from a minimum beside that path, and every method's highest free energy is on that same path, which needn't be the lowest by the other methods. These calculations missed their check against measurements. ωB97M-V's barriers are 13 kJ/mol (17%) off on average for molecules in water, and order 49 of 53 clearly different pairs rightly, but its differences are about as far off as the measured ones are large. Against films' etch rates it's 27 kJ/mol (30%) off for Si, Ge and their compounds, and 44 (54%) too low for metals' oxides. It orders only 24 of 35 clear pairs of films rightly, and wrongly makes nitride faster than silica in dilute HF, and Ge slower than Si in H₂O₂.", "The continuum alone hydrates a small ion too weakly, so with few waters the separate reactants lie too high, by tens of kJ/mol where there are none, and the levels above them are too low. The barrier can still be much higher, with so little water to carry a proton or hydrate the group that leaves.", "Water's own path also runs in such a bath, so a barrier above water's doesn't mean that this etchant slows the step."], "members": [{"member": "Si(OH)₃–OSiH₃", "ωB97M-V": 76.2, "PBE0-D3(BJ)": 76.5, "r²SCAN-D4": 79.7, "LC-ωPBE-D3(BJ)": 77.9, "CCSD(T)": 79.7, "ωB97M-V in C-PCM": 51.3}, {"member": "Si(OH)₃–OSi(OH)₃", "ωB97M-V": 72.7, "PBE0-D3(BJ)": 72.3, "r²SCAN-D4": 72.8, "LC-ωPBE-D3(BJ)": 74.3, "CCSD(T)": 78.4, "ωB97M-V in C-PCM": 46.1}], "agreement": {"margin": 4.0, "all methods": {"on_each_member's_sign": {"agree": 2, "disagree": 0}, "on_each_pair's_order": {"agree": 0, "disagree": 0, "too_close_to_tell": 1}}, "PBE0-D3(BJ) against ωB97M-V": {"on_each_member's_sign": {"agree": 2, "disagree": 0}, "on_each_pair's_order": {"agree": 0, "disagree": 0, "too_close_to_tell": 1}, "mean_difference": -0.05, "mean_absolute_difference_as_percent_of_the_mean_size": 0.5, "mean_absolute_difference_in_changes_between_members_as_percent_of_their_mean_size": null}, "r²SCAN-D4 against ωB97M-V": {"on_each_member's_sign": {"agree": 2, "disagree": 0}, "on_each_pair's_order": {"agree": 0, "disagree": 0, "too_close_to_tell": 1}, "mean_difference": 1.8, "mean_absolute_difference_as_percent_of_the_mean_size": 2.4, "mean_absolute_difference_in_changes_between_members_as_percent_of_their_mean_size": null}, "LC-ωPBE-D3(BJ) against ωB97M-V": {"on_each_member's_sign": {"agree": 2, "disagree": 0}, "on_each_pair's_order": {"agree": 0, "disagree": 0, "too_close_to_tell": 1}, "mean_difference": 1.65, "mean_absolute_difference_as_percent_of_the_mean_size": 2.2, "mean_absolute_difference_in_changes_between_members_as_percent_of_their_mean_size": null}, "CCSD(T) against ωB97M-V": {"on_each_member's_sign": {"agree": 2, "disagree": 0}, "on_each_pair's_order": {"agree": 0, "disagree": 0, "too_close_to_tell": 1}, "mean_difference": 4.6, "mean_absolute_difference_as_percent_of_the_mean_size": 6.2, "mean_absolute_difference_in_changes_between_members_as_percent_of_their_mean_size": null}, "ωB97M-V in C-PCM against ωB97M-V": {"on_each_member's_sign": {"agree": 2, "disagree": 0}, "on_each_pair's_order": {"agree": 0, "disagree": 0, "too_close_to_tell": 1}, "mean_difference": -25.8, "mean_absolute_difference_as_percent_of_the_mean_size": 34.6, "mean_absolute_difference_in_changes_between_members_as_percent_of_their_mean_size": null}}}]}